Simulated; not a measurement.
{"what": "One F atom of 5 eV hits bare W(110), along the normal, as an ion from a plasma would", "aimed_at": "a point 0.1 Å from the highest W atom", "series": "Other records change one of the energy, the projectile, the angle, the aim and the surface.", "method": "Born–Oppenheimer dynamics on r²SCAN forces from plane-wave PAW DFT in VASP, at a cutoff of 400 eV, with the PAW files W_sv_GW and F_GW_new, the Γ point, Gaussian smearing of 0.2 eV and no dipole correction. Our script moved the atoms by velocity Verlet, with a varying time step. The slab was relaxed in r²SCAN, to forces of 0.03 eV/Å, and starts at rest, with no thermal or zero-point motion. The F arrives as a neutral atom with 5 eV far from the surface, and stands for an ion that has been neutralised on its way in. It starts 1.0 Å beyond a bond's length, without spin, which the metal would soon quench, and at the speed that gives the total energy of the spin-polarised atom far away. The atoms at the slab's back are on weak springs, with friction and a mass of at least 16 daltons, so that they take up the shock as a deep solid would. Atoms over 5.4 Å to the side of the first contact have a weaker friction, which takes up what would have spread sideways, unless the projectile has touched them or they're off their sites. Spin-polarised states are tried as atoms come loose, but only for H and for those with two or more unpaired electrons when free, and not always for fast ones, which can be taken out from 1 Å beyond a bond's length. If a trial's state is lower, and the atom or group that gains the moment is loose, that gets the difference back as motion, having been pulled back by too high a state. Otherwise the difference is lost. Whatever comes clear of the slab is taken out of the cell, and its energy is corrected for the rest of its way by calculating it and the slab apart. The run ends 60 fs after the last atom had 1 eV or was on its way out, or at a limit of time or steps. It goes on for up to 510 fs after the hardest collision while a halogen, or a projectile heavier than He, is driven in and most of the energy is potential, since it may then rebound. If a bond has changed, an atom other than H is over 2 Å from its place, or the slab has gained or lost an atom, it's then relaxed with its back held, which is a sudden quench.", "surface": "The slab was cut from the bulk crystal, with 5 atomic layers. The lowest 2 are held at the bulk's places. For this impact it was repeated sideways, to 2.17 times the area. The cell is W₁₃₀, over 184 Å², and 8.9 Å thick. Here only 26 atoms count as its back, and the rest are free.", "known_errors": "This is one trajectory, and no yield or mean. The first collision changes smoothly with the aim and the energy, but what leaves and what damage stays can change wholly with a shift of a few tenths of an Å, as a real surface's vibrations would bring. The surface is undamaged, where one under a plasma is soon disordered. The electrons stay in their ground state, so an ion's neutralisation energy and any heating of the electrons are left out. The usual cells' sizes and frictions were tested with the learned potential NEP89 and a ZBL repulsion, on 780 impacts of Ar at 25 to 75 eV on 13 surfaces, against cells of about 800 to 1,500 atoms, which for the amorphous ones were wider but no deeper. The projectile's fate was the same in 97%, and the energy that it kept differed by a mean 0.4% of the impact's. Where either cell lost an atom off its top, both lost as many in about 70%. The counts of broken bonds differed by 28% of their mean. This sort of impact hasn't been checked against measurements.", "doubts": ["Some of these results are doubtful; see the notes after them."], "depths": "Depths count down from the host's top, which is the highest atom of its own elements in the slab at rest, outside any loose molecule, and are negative above that. Bonds are judged by distance.", "first_atoms_near_the_line_of_flight_in_r²SCAN": [{"atom": "W", "depth_Å": 0.0, "off_the_line_by_Å": 0.1, "bonded_to": "10 W", "its_shortest_bond_Å": 2.67, "Bader_charge_e": -0.06}, {"atom": "W", "depth_Å": 2.15, "off_the_line_by_Å": 1.48, "bonded_to": "14 W", "its_shortest_bond_Å": 2.67, "Bader_charge_e": 0.05}, {"atom": "W", "depth_Å": 2.15, "off_the_line_by_Å": 1.68, "bonded_to": "14 W", "its_shortest_bond_Å": 2.67, "Bader_charge_e": 0.05}, {"atom": "W", "depth_Å": 4.4, "off_the_line_by_Å": 0.1, "bonded_to": "14 W", "its_shortest_bond_Å": 2.74, "Bader_charge_e": 0.01}], "outcome_in_r²SCAN": "The F is reflected, and keeps 3.59 eV (71.8% of its energy). Nothing else leaves within 104 fs. No bond is left broken or new.", "the_trajectory_in_r²SCAN": {"fs": 104, "steps": 53, "the_projectile's_greatest_depth_Å": -1.39, "its_closest_approaches_Å": {"W": 1.38}, "what_came_clear": [{"what": "F", "through": "the top", "clear_after_fs": 43, "kinetic_energy_far_away_eV": 3.59, "degrees_from_the_normal": 9, "turned_by_degrees": 171, "cost_of_the_rest_of_its_way_when_taken_out_eV": 1.84}], "greatest_kinetic_energy_of_one_of_the_slab's_atoms_eV": {"W": {"in_the_trajectory": 1.78, "from_a_head-on_collision_of_two_free_atoms": 1.7}}, "where_the_energy_is_at_the_end_eV": {"the_motion_of_all_that_left": 3.59, "the_motion_of_all_that_stayed": 0.46, "potential_energy": 1.02, "taken_up_by_friction": 0.01, "lost_by_the_total's_error": -0.08}, "some_steps": {"columns": ["fs", "the projectile's depth, Å", "its kinetic energy, eV", "its nearest atom, Å", "the slab's kinetic energy, eV", "the potential energy, eV"], "rows": [[1.1, -3.11, 6.87, "W 3.11", 0.0, -1.88], [8.3, -2.48, 8.34, "W 2.47", 0.01, -3.33], [14.9, -1.84, 9.29, "W 1.83", 0.05, -4.39], [21.4, -1.39, 0.12, "W 1.38", 0.3, 4.68], [26.1, -1.6, 6.07, "W 1.64", 1.72, -2.83], [33.5, -2.23, 6.9, "W 2.37", 1.59, -3.43], [41.4, -2.85, 5.57, "W 3.09", 1.21, -1.7], [86.4, null, null, null, 0.41, 1.08]]}}, "the_hardest_collision": {"about": "The step with the greatest force on the projectile, before anything had left. Its potential energy counts from the slab at rest and the projectile far away, and is a single point in each method on r²SCAN's structures. ", "fs": 21.4, "depth_Å": -1.39, "nearest_atom": "W", "distance_Å": 1.38, "r²SCAN_force_eV_per_Å": 54.2, "the_projectile's_kinetic_energy_eV": 0.12, "potential_energy_eV": {"r²SCAN": 4.68, "r²SCAN+rVV10": 4.58, "PBEsol": 4.13, "RPBE": 5.36}, "the_methods'_spread": "1.23 eV, which is 25% of the impact's energy"}, "starting_structure": {"about": "36 atoms at and beneath the first contact, relaxed in r²SCAN. All places are in Cartesian Å, with x and y from the aim, and z from the host's top. The line of flight crosses x = y = 0 at z = 0.00.", "cell": [[8.579, -10.784, 0.0], [13.821, 4.044, 0.0], [0.0, 0.0, 22.9]], "atoms": ["W -0.09 -0.03 0.00", "W 2.29 -1.38 0.00", "W 0.38 2.66 0.00", "W -0.57 -2.73 0.00", "W -2.48 1.31 0.00", "W 2.77 1.31 0.00", "W -2.95 -1.38 0.00", "W 1.81 -4.08 0.00", "W -2.00 4.01 0.00", "W 5.15 -0.03 0.00", "W 3.24 4.01 0.00", "W -3.43 -4.08 0.00", "W -5.34 -0.03 0.00", "W 4.67 -2.73 0.00", "W 0.86 5.36 0.00", "W 1.34 0.64 -2.15", "W -1.52 -0.71 -2.15", "W 0.86 -2.06 -2.15", "W -1.05 1.99 -2.15", "W 3.72 -0.71 -2.15", "W 1.81 3.34 -2.15", "W -2.00 -3.40 -2.15", "W -3.91 0.64 -2.15", "W 4.20 1.99 -2.15", "W 3.24 -3.40 -2.15", "W -0.57 4.68 -2.15", "W 0.38 -4.75 -2.15", "W -3.43 3.34 -2.15", "W -4.38 -2.06 -2.15", "W -0.09 -0.03 -4.40", "W 2.29 -1.38 -4.40", "W 0.38 2.66 -4.40", "W -0.57 -2.73 -4.40", "W -2.48 1.31 -4.40", "W 2.77 1.31 -4.40", "W -2.95 -1.38 -4.40"]}, "notes_on_the_results": {"doubts": ["The total energy rose by up to 0.11 eV (2% of the impact's energy)."]}, "run_times": ["r²SCAN relaxation in VASP, 2 runs (130 atoms): 6,508 to 8,967 s each on 32 vCPUs (AMD EPYC).", "single points of a free atom or molecule in VASP, in several spin states (r²SCAN) (1 atoms): 80 s on 16 vCPUs (AMD EPYC).", "a leg of a r²SCAN trajectory in VASP, 2 runs (131 atoms): 2,611 to 13,402 s each on 32 vCPUs (AMD EPYC).", "single points in VASP (r²SCAN, r²SCAN+rVV10, PBEsol, RPBE), 2 runs (130 to 131 atoms): 1,080 to 1,585 s each on 32 vCPUs (AMD EPYC, Intel Xeon).", "single points of a free atom or molecule in VASP, in several spin states (r²SCAN, r²SCAN+rVV10, PBEsol, RPBE) (1 atoms): 267 s on 16 vCPUs (AMD EPYC).", "r²SCAN single point in VASP, with Bader's charges by critic2 (130 atoms): 938 s on 32 vCPUs (AMD EPYC)."]}